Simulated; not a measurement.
{"material": "Cmcm YGe(001) on P2₁/c La₂Si₂O₇(001)", "family": "metals on semiconductors and insulators", "design": {"substrate": "La2Si2O7", "film": "YGe", "fit": 1}, "method": "One abrupt interface between two stoichiometric slabs in vacuum, at 0 K, with the film strained to the substrate. Indices are on the axes of each space group's standard setting. Each crystal was relaxed beforehand in r²SCAN+rVV10 in VASP. The learned potential PET-MAD ranked its faces and endings, and with D3 chose the arrangement, and but for magnetic metals and some other magnets set the film's thinning and inner displacements and each slab's far face, which DFT holds as they are. r²SCAN+rVV10 in our DFT code (PAW, 480 eV, dipole correction) relaxed up to 6 Å on each side of the interface, and the same atoms of each slab alone, for up to three pairs of endings. The values are those of the pair with the highest work of separation less the cost of its two cuts, which is the potential's less what the bare slabs gain in DFT. Band edges are those of the unstrained bulk crystals in HSE06, plus any spin–orbit shift from r²SCAN in VASP, lined up by the atoms' potentials in each slab's middle, and followed to the interface along any field there.", "check_against_measurements": {"summary": "The barriers were compared with published measurements on 249 pairs, whatever face was measured and with a pair's two barriers related by its measured gap, and were 0.45 eV off for electrons and 0.53 for holes (root mean square), with the largest misses on wide gaps. Their differences between two substrates under one metal beat predicting none, though for electrons only narrowly without the gaps of over 5 eV, but those between two metals on one substrate didn't: they were 0.44 eV off against 0.38, though 70% of those measured at 0.2 eV or more had the right sign. The works were compared with those of 62 pairs, mostly from liquid drops on ceramics or glass and then raised by 28% (the median by which the solid metals' calculated surface energies exceed their liquids' measured surface tensions), and were 0.76 J/m² too high on average, most of all on nitrides, SiC and diamond, and their differences were worse than predicting none (1.04 against 0.54 J/m²). The dipole is unchecked. Where two metals' barriers were calculated to differ by 0.65 eV or more, the measured difference was typically a third of that, so a ranking of metals is the calculation's, and may not hold in real contacts. The 25 electron barriers that were calculated at 0.6 eV or less, with 1.5 eV or more for holes, were 0.5 eV too low on average. About a fifth of the library was added after this comparison: most of its magnets, ordered alloys and semimetals, every crystal of over 24 atoms, and those with Pr, Nd or a noble gas. Eleven electron barriers with those metals, seven of them Cr's, were then 0.77 eV off, or 0.43 without Cr on BN, which was 2.2 eV too low. Three more were stopped unfinished.", "properties": {"electron barrier": {"bar": "missed, with an error in a change of substrate of 0.63 eV, against a bar of 0.40 and 1.31 for predicting no change", "least_change_taken_as_resolved": "0.65 eV"}, "hole barrier": {"bar": "missed, with an error in a change of substrate of 0.80 eV, against a bar of 0.40 and 1.71 for predicting no change", "least_change_taken_as_resolved": "0.8 eV"}}, "failed": {"a barrier's change between two metals on one substrate": "an error of 0.44 eV, against a bar of 0.40 and 0.38 for predicting no change", "work of separation": "an error in a change of 1.04 J/m², against a bar of 0.45 and 0.54 for predicting no change"}}, "known_limit": "Against measurements of liquid metals on crystals with a gap, this method's works of separation did worse than predicting no change. They are those of ideal, clean faces, and can be many times the measured ones, above all on diamond, SiC and nitrides.", "warnings": ["Only those faces of La₂Si₂O₇ that have small cells were tried, so it may have one of lower energy.", "Nothing tests how far the two crystals would react in time, or whether this interface could be grown. Other faces, endings or oxygen contents can give very different values."], "caution": "Some of these results are doubtful; see the notes after them.", "substrate": {"formula": "La2Si2O7", "space_group": "P2_1/c", "lattice_lengths_A": [5.424, 8.746, 14.177], "face": "(001)", "cells_in_the_ending": 1, "outer_planes_before_relaxing": "LaO₂, SiO at 0.9 Å, LaO₂ at 2.1 Å, O₂ at 2.4 Å", "on_the_relaxed_bare_face": "each element's outermost atom lies at a depth of 0.0 Å for O, 0.7 Å for La and 0.7 Å for Si", "hse06_gap_eV": 6.95, "r2scan_rvv10_gap_without_spin_orbit_coupling_eV": 5.57, "spin_orbit_coupling_included": true, "bare_ionisation_energy_eV": 8.0, "bare_electron_affinity_eV": 1.05}, "film": {"formula": "YGe", "space_group": "Cmcm", "lattice_lengths_A": [4.276, 10.685, 3.942], "face": "(001)", "cells_in_the_ending": 1, "outer_planes_before_relaxing": "YGe, YGe at 2.0 Å", "on_the_relaxed_bare_face": "each element's outermost atom lies at a depth of 0.0 Å for Ge and 0.1 Å for Y", "note": "The lattice lengths are the unstrained crystal's, and the bare levels the strained film's.", "bare_work_function_eV": 3.36}, "fit": "4 cells of YGe(001) on 2 of La₂Si₂O₇(001), with [100] along [010], in 94.9 Å² and 180 atoms; the film is strained by +2.3% and +1.5% in the plane and −1.1% along its normal", "values": {"electron_barrier_eV": 2.32, "hole_barrier_eV": 4.63, "work_of_separation_J_per_m2": 1.11, "shortest_distance_across_A": 2.21, "interface_dipole_eV": -0.02}, "standard_errors": {}, "definitions": {"electron_barrier_eV": "The substrate's conduction edge less the Fermi level.", "hole_barrier_eV": "The Fermi level less the substrate's valence edge.", "work_of_separation_J_per_m2": "The energy to part the interface into two relaxed slabs, with the film still strained.", "shortest_distance_across_A": "The shortest distance between an atom of the substrate and one of the film.", "interface_dipole_eV": "How far joining raises the film's levels against the substrate's, from where a common vacuum level puts them."}, "search": ["the learned potential PET-MAD, with D3's dispersion, relaxed 32 placings of 2 pairs of endings, and has a work of separation of 1.22 J/m² for this one", "La₂Si₂O₇ ends, before relaxing and in one cell of its face, in LaO₂, SiO at 0.9 Å, LaO₂ at 2.1 Å, O₂ at 2.4 Å", "YGe ends, before relaxing and in one cell of its face, in YGe, YGe at 2.0 Å"], "other_endings": ["in the same DFT with La₂Si₂O₇ ending in LaO, O at 0.4 Å, SiO at 1.2 Å, LaO₂ at 2.4 Å, which ranks 0.06 J/m² behind: electron barrier 2.53 eV, hole barrier 4.42 eV, dipole +1.26 eV and work of separation 1.16 J/m², with a bare ionisation energy of 6.51 eV for La₂Si₂O₇ and Y–O nearest across (its joined cell's furthest atom, of O, moved 3.17 Å; less sure, for a rearranged joined cell)"], "bonding": "shortest distance across 2.21 Å (Y–O, the film's atom first); contacts within 1.17 times their covalent radii and 0.7 Å of both atoms' shortest: Y–O 4.2 per nm² at 2.21–2.46 Å, Ge–La 3.2 per nm² at 3.04–3.30 Å, Y–La 1.1 per nm² at 4.37 Å", "structure": {"cell_A": [[0.0, 8.746, 0.0], [-10.849, 0.0, 0.0], [0.0, 0.0, 44.8]], "symbols": "O O La Si O O La O O O Si Si O O O La O O Si La O O O O La Si O O La O O O Si Si O O O La O O Si La O O O O La Si O O La O O O Si Si O O O La O O Si La O O O O La Si O O La O O O Si Si O O O La O O Si La O O O O La Si O O La O O O Si Si O O O La O O Si La O O O O La Si O O La O O O Si Si O O O La O O Si La O O Y Ge Y Ge Y Ge Y Ge Y Ge Y Ge Y Ge Y Ge Y Ge Y Ge Y Ge Y Ge Y Ge Y Ge Y Ge Y Ge Y Ge Y Ge Y Ge Y Ge Y Ge Y Ge Y Ge Y Ge", "substrate_atoms": 132, "positions_from_the_learned_potential_A": [[-4.88, 3.92, 7.22], [-1.93, 3.25, 6.6], [-3.74, 2.15, 7.13], [-1.02, 4.22, 7.54], [-1.37, 5.78, 7.57], [-4.18, 6.98, 8.74], [-1.11, 7.54, 8.83], [-5.33, 1.23, 8.81], [-1.27, 3.62, 9.08], [-2.48, 1.24, 9.04], [-1.14, 2.06, 9.51], [-3.95, 6.64, 10.29], [-2.57, 7.35, 10.79], [-4.01, 5.08, 10.76], [-5.2, 7.45, 11.01], [-3.96, 0.93, 11.06], [-0.9, 1.91, 11.09], [-3.46, 2.87, 12.19], [-3.85, 4.43, 12.25], [-1.22, 7.08, 12.94], [-2.62, 5.11, 13.06], [-5.21, 4.67, 13.13], [-2.7, 0.29, 13.23], [-5.29, 0.74, 13.29], [-1.26, 2.7, 13.42], [-4.05, 0.06, 14.11], [-4.44, 7.25, 14.17], [-1.64, 6.43, 15.24], [-3.93, 5.32, 15.29], [-2.65, 3.1, 15.43], [-3.88, 0.69, 15.6], [-5.24, 3.02, 15.68], [-3.88, 2.23, 16.11], [-1.36, 6.52, 16.82], [-5.42, 5.73, 17.24], [-1.35, 8.06, 17.32], [-2.58, 5.65, 17.5], [-1.31, 3.43, 17.63], [-3.59, 2.32, 17.69], [-0.79, 1.5, 18.75], [-1.18, 8.68, 18.82], [-3.98, 6.04, 19.5], [-5.38, 8.01, 19.63], [-2.54, 8.45, 19.7], [-0.03, 4.08, 19.79], [-2.62, 3.64, 19.86], [-4.01, 1.67, 19.99], [-1.38, 4.28, 20.69], [-1.77, 5.83, 20.8], [-4.28, 6.9, 21.83], [-1.29, 7.79, 21.86], [-5.48, 1.31, 21.95], [-1.2, 3.6, 22.16], [-2.62, 1.33, 22.27], [-1.22, 2.07, 22.7], [-4.1, 6.66, 23.4], [-2.83, 7.53, 23.96], [-3.98, 5.09, 23.77], [-5.42, 7.37, 24.08], [-4.21, 1.03, 24.07], [-0.84, 1.85, 24.24], [-3.67, 2.84, 25.17], [-4.06, 4.38, 25.25], [-1.45, 6.76, 25.87], [-3.16, 5.24, 26.31], [-5.52, 4.63, 25.92], [-10.3, 3.92, 7.22], [-7.35, 3.25, 6.6], [-9.16, 2.15, 7.13], [-6.44, 4.22, 7.54], [-6.8, 5.78, 7.57], [-9.6, 6.98, 8.74], [-6.53, 7.54, 8.83], [-10.75, 1.23, 8.81], [-6.7, 3.62, 9.08], [-7.91, 1.24, 9.04], [-6.56, 2.06, 9.51], [-9.38, 6.64, 10.29], [-8.0, 7.35, 10.79], [-9.43, 5.08, 10.76], [-10.63, 7.45, 11.01], [-9.38, 0.93, 11.06], [-6.32, 1.91, 11.09], [-8.88, 2.87, 12.19], [-9.27, 4.43, 12.25], [-6.65, 7.08, 12.94], [-8.04, 5.11, 13.06], [-10.63, 4.67, 13.13], [-8.12, 0.29, 13.23], [-10.71, 0.74, 13.29], [-6.68, 2.7, 13.42], [-9.48, 0.06, 14.11], [-9.87, 7.25, 14.17], [-7.07, 6.43, 15.24], [-9.35, 5.32, 15.29], [-8.08, 3.1, 15.43], [-9.31, 0.69, 15.6], [-10.67, 3.02, 15.68], [-9.3, 2.23, 16.11], [-6.78, 6.52, 16.82], [-10.84, 5.73, 17.24], [-6.78, 8.06, 17.32], [-8.01, 5.65, 17.5], [-6.73, 3.43, 17.63], [-9.02, 2.32, 17.69], [-6.22, 1.5, 18.75], [-6.61, 8.68, 18.82], [-9.41, 6.04, 19.5], [-10.8, 8.01, 19.63], [-7.96, 8.45, 19.7], [-5.46, 4.08, 19.79], [-8.05, 3.64, 19.86], [-9.44, 1.67, 19.99], [-6.81, 4.3, 20.68], [-7.17, 5.87, 20.77], [-9.82, 6.64, 21.87], [-6.7, 7.84, 21.81], [-0.0, 1.21, 21.96], [-6.66, 3.69, 22.19], [-8.12, 1.44, 22.16], [-6.74, 2.14, 22.66], [-9.5, 6.72, 23.43], [-8.2, 7.66, 23.79], [-9.03, 5.24, 24.07], [-10.72, 7.58, 24.11], [-9.51, 1.19, 24.19], [-6.57, 1.83, 24.22], [-9.41, 3.16, 25.84], [-9.88, 4.66, 25.42], [-7.0, 6.25, 25.53], [-9.27, 5.78, 26.5], [-0.55, 4.9, 25.07], [-7.13, 0.44, 38.12], [-10.47, 0.44, 38.2], [-9.65, 2.62, 36.22], [-6.63, 2.63, 36.19], [-7.2, 0.44, 34.21], [-10.21, 0.44, 34.2], [-9.61, 2.61, 32.28], [-6.59, 2.63, 32.3], [-7.2, 0.46, 30.33], [-10.21, 0.45, 30.22], [-9.65, 2.72, 28.07], [-6.45, 2.59, 28.37], [-1.71, 7.0, 38.12], [-5.04, 7.0, 38.2], [-4.22, 0.44, 36.22], [-1.2, 0.44, 36.19], [-1.77, 7.0, 34.21], [-4.78, 7.0, 34.2], [-4.17, 0.44, 32.26], [-1.17, 0.44, 32.24], [-1.72, 7.0, 30.21], [-4.73, 7.0, 30.28], [-4.34, 0.5, 28.41], [-0.84, 0.39, 28.09], [-7.13, 4.82, 38.12], [-10.47, 4.81, 38.2], [-9.65, 7.0, 36.22], [-6.63, 7.0, 36.19], [-7.2, 4.81, 34.21], [-10.21, 4.81, 34.2], [-9.61, 7.0, 32.28], [-6.6, 7.0, 32.29], [-7.16, 4.79, 30.32], [-10.15, 4.78, 30.32], [-9.55, 6.86, 28.39], [-6.44, 7.11, 28.37], [-1.71, 2.63, 38.12], [-5.04, 2.63, 38.2], [-4.22, 4.81, 36.22], [-1.2, 4.82, 36.19], [-1.77, 2.63, 34.21], [-4.78, 2.63, 34.2], [-4.18, 4.82, 32.28], [-1.17, 4.81, 32.27], [-1.73, 2.6, 30.22], [-4.78, 2.66, 30.31], [-4.41, 4.85, 28.13], [-1.01, 4.77, 28.43]], "relaxed_positions_A": [[-4.88, 3.92, 7.22], [-1.93, 3.25, 6.6], [-3.74, 2.15, 7.13], [-1.02, 4.22, 7.54], [-1.37, 5.78, 7.57], [-4.18, 6.98, 8.74], [-1.11, 7.54, 8.83], [-5.33, 1.23, 8.81], [-1.27, 3.62, 9.08], [-2.48, 1.24, 9.04], [-1.14, 2.06, 9.51], [-3.95, 6.64, 10.29], [-2.57, 7.35, 10.79], [-4.01, 5.08, 10.76], [-5.2, 7.45, 11.01], [-3.96, 0.93, 11.06], [-0.9, 1.91, 11.09], [-3.46, 2.87, 12.19], [-3.85, 4.43, 12.25], [-1.22, 7.08, 12.94], [-2.62, 5.11, 13.06], [-5.21, 4.67, 13.13], [-2.7, 0.29, 13.23], [-5.29, 0.74, 13.29], [-1.26, 2.7, 13.42], [-4.05, 0.06, 14.11], [-4.44, 7.25, 14.17], [-1.64, 6.43, 15.24], [-3.93, 5.32, 15.29], [-2.65, 3.1, 15.43], [-3.88, 0.69, 15.6], [-5.24, 3.02, 15.68], [-3.88, 2.23, 16.11], [-1.36, 6.52, 16.82], [-5.42, 5.73, 17.24], [-1.35, 8.06, 17.32], [-2.58, 5.65, 17.5], [-1.31, 3.43, 17.63], [-3.59, 2.32, 17.69], [-0.79, 1.5, 18.75], [-1.18, 8.68, 18.82], [-3.98, 6.04, 19.5], [-5.38, 8.01, 19.63], [-2.54, 8.45, 19.7], [-0.03, 4.08, 19.79], [-2.62, 3.64, 19.86], [-4.01, 1.67, 19.99], [-1.38, 4.28, 20.7], [-1.77, 5.85, 20.78], [-4.29, 6.89, 21.8], [-1.28, 7.8, 21.87], [-5.48, 1.32, 21.95], [-1.2, 3.62, 22.17], [-2.63, 1.35, 22.29], [-1.22, 2.08, 22.69], [-4.1, 6.65, 23.37], [-2.83, 7.52, 23.93], [-3.97, 5.08, 23.73], [-5.43, 7.35, 24.05], [-4.23, 1.03, 24.13], [-0.78, 1.85, 24.22], [-3.6, 2.85, 25.13], [-4.02, 4.38, 25.21], [-1.42, 6.77, 25.88], [-3.16, 5.26, 26.28], [-5.49, 4.59, 25.89], [-10.3, 3.92, 7.22], [-7.35, 3.25, 6.6], [-9.16, 2.15, 7.13], [-6.44, 4.22, 7.54], [-6.8, 5.78, 7.57], [-9.6, 6.98, 8.74], [-6.53, 7.54, 8.83], [-10.75, 1.23, 8.81], [-6.7, 3.62, 9.08], [-7.91, 1.24, 9.04], [-6.56, 2.06, 9.51], [-9.38, 6.64, 10.29], [-8.0, 7.35, 10.79], [-9.43, 5.08, 10.76], [-10.63, 7.45, 11.01], [-9.38, 0.93, 11.06], [-6.32, 1.91, 11.09], [-8.88, 2.87, 12.19], [-9.27, 4.43, 12.25], [-6.65, 7.08, 12.94], [-8.04, 5.11, 13.06], [-10.63, 4.67, 13.13], [-8.12, 0.29, 13.23], [-10.71, 0.74, 13.29], [-6.68, 2.7, 13.42], [-9.48, 0.06, 14.11], [-9.87, 7.25, 14.17], [-7.07, 6.43, 15.24], [-9.35, 5.32, 15.29], [-8.08, 3.1, 15.43], [-9.31, 0.69, 15.6], [-10.67, 3.02, 15.68], [-9.3, 2.23, 16.11], [-6.78, 6.52, 16.82], [-10.84, 5.73, 17.24], [-6.78, 8.06, 17.32], [-8.01, 5.65, 17.5], [-6.73, 3.43, 17.63], [-9.02, 2.32, 17.69], [-6.22, 1.5, 18.75], [-6.61, 8.68, 18.82], [-9.41, 6.04, 19.5], [-10.8, 8.01, 19.63], [-7.96, 8.45, 19.7], [-5.46, 4.08, 19.79], [-8.05, 3.64, 19.86], [-9.44, 1.67, 19.99], [-6.81, 4.3, 20.68], [-7.17, 5.87, 20.76], [-9.84, 6.62, 21.84], [-6.69, 7.85, 21.82], [-0.04, 1.22, 21.9], [-6.66, 3.7, 22.2], [-8.12, 1.44, 22.16], [-6.74, 2.14, 22.66], [-9.5, 6.69, 23.4], [-8.19, 7.61, 23.75], [-9.07, 5.2, 24.03], [-10.71, 7.56, 24.08], [-9.49, 1.16, 24.24], [-6.56, 1.83, 24.22], [-9.42, 3.18, 25.84], [-9.9, 4.67, 25.41], [-7.0, 6.18, 25.51], [-9.3, 5.83, 26.44], [-0.58, 4.9, 25.05], [-7.08, 0.43, 38.14], [-10.42, 0.43, 38.22], [-9.59, 2.61, 36.24], [-6.58, 2.62, 36.21], [-7.15, 0.43, 34.23], [-10.16, 0.43, 34.22], [-9.62, 2.61, 32.28], [-6.64, 2.61, 32.31], [-7.23, 0.47, 30.31], [-10.24, 0.44, 30.22], [-9.69, 2.72, 28.07], [-6.42, 2.57, 28.31], [-1.66, 6.99, 38.14], [-4.99, 6.99, 38.22], [-4.17, 0.43, 36.24], [-1.15, 0.43, 36.21], [-1.72, 6.99, 34.23], [-4.73, 6.99, 34.22], [-4.19, 0.43, 32.27], [-1.21, 0.42, 32.24], [-1.77, 6.97, 30.24], [-4.79, 6.98, 30.27], [-4.27, 0.5, 28.46], [-0.9, 0.39, 28.12], [-7.08, 4.8, 38.14], [-10.42, 4.8, 38.22], [-9.59, 6.99, 36.24], [-6.58, 6.99, 36.21], [-7.15, 4.8, 34.23], [-10.16, 4.8, 34.22], [-9.62, 6.99, 32.27], [-6.64, 6.99, 32.28], [-7.19, 4.77, 30.3], [-10.2, 4.76, 30.33], [-9.57, 6.85, 28.39], [-6.45, 7.11, 28.34], [-1.66, 2.62, 38.14], [-4.99, 2.61, 38.22], [-4.17, 4.8, 36.24], [-1.15, 4.8, 36.21], [-1.72, 2.61, 34.23], [-4.73, 2.61, 34.22], [-4.19, 4.8, 32.29], [-1.22, 4.8, 32.3], [-1.76, 2.61, 30.25], [-4.83, 2.67, 30.3], [-4.42, 4.85, 28.09], [-1.01, 4.74, 28.41]], "largest_force_eV_per_A": 0.027}, "notes_on_the_results": {"warnings": ["The joined cell has rearranged, moving an atom of O in La₂Si₂O₇ by 1.4 Å, and another search could end elsewhere.", "Alone, the slab of La₂Si₂O₇ has rearranged, moving an atom of La by 2.6 Å. Its bare levels are that slab's, and the work is measured against it."]}, "run_times": ["structure search with the learned potential PET-MAD and D3 (180 atoms): 536 s on 16 vCPUs (Intel Xeon).", "r²SCAN+rVV10 potentials and edges of a bulk crystal in our DFT code (44 atoms): 11 s on 16 vCPUs (AMD EPYC).", "HSE06 band edges of a bulk crystal in our DFT code (44 atoms): 19 s on 60 vCPUs (AMD EPYC).", "r²SCAN+rVV10 relaxation of a slab in our DFT code, 5 runs (48 to 180 atoms): 113 to 749 s each on 16 vCPUs (AMD EPYC, Intel Xeon).", "r²SCAN+rVV10 single point of a slab in our DFT code, 2 runs (180 atoms): 220 to 271 s each on 60 vCPUs (Intel Xeon).", "r²SCAN+rVV10 single point of a slab in our DFT code, 3 runs (48 to 132 atoms): 84 to 351 s each on 16 vCPUs (Intel Xeon)."]}